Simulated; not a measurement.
{"formula": "FrYSiS4", "space_group": "P2_12_12_1", "property": "orbital make-up of the electronic states", "method": {"name": "r²SCAN+rVV10, with Löwdin's projections of the states", "program": "our DFT code", "known_error": "In our tests on 61 crystals, our DFT code and VASP agreed within 0.05 eV on a centre and 1 point on a share nine times in ten, but another choice of orbitals often changes a share by 10 to 60% of itself, and typically moves a centre by 0.1 eV, or by 0.3 for an early metal's d and 0.7 for a metal's p."}, "notes": ["Our DFT code projects the states on free atoms' orbitals, made orthogonal by Löwdin's method, and our own script averages over energy, so counts and shares are approximate.", "A shell's centre is the mean energy of the middle 80% of its filled states, over all its element's atoms, and its marks are the means around their 10% and 90% points. Its count includes its share of the bonds, so a formally empty shell has one too.", "Energies are from the valence-band top, and states are counted down to −17 eV. A shell may have gaps between its marks, so its centre is a mean and needn't be a level. Weight in a distant band can pull a mark far out, and the centre too.", "The shares of the highest filled and the lowest empty state are means over any states that are degenerate with them. Those within 0.3 eV can differ, since a flatter band nearby can outweigh that state.", "The rest of the states lies in shells that aren't named, such as most elements' outer s, or in no orbital, as between the atoms. Most metals' empty p shells aren't projected on, so their neighbours' counts and shares take in part of that weight.", "The d shell of Y is wide enough to take in part of the neighbours' states, so its weight in the filled states can be too high.", "The values leave out spin–orbit coupling.", "The remaining notes are on the crystal's structure and ground state.", "Nearly all the compounds of Fr from which the hull is built are copies of like elements' compounds, so a missing competing phase is likelier than usual.", "The gap in r²SCAN+rVV10 is typically 20 to 30% too narrow, by our tests."], "values": {"filled_shells": {"Y 4d": {"electrons_per_atom": 1.7, "centre_eV": null, "lower_mark_eV": null, "upper_mark_eV": -0.6}, "Si 3p": {"electrons_per_atom": 2.2, "centre_eV": null, "lower_mark_eV": null, "upper_mark_eV": -2.7}, "S 3p": {"electrons_per_atom": 4.8, "centre_eV": -1.78, "lower_mark_eV": -4.4, "upper_mark_eV": -0.4}}, "shares_within_0.3_eV_of_the_valence_band_top_percent": {"S 3p": 94, "Y 4d": 2, "the rest": 3}, "shares_within_0.3_eV_of_the_conduction_band_bottom_percent": {"Y 4d": 66, "S 3p": 11, "Si 3p": 3, "the rest": 20}, "shares_of_the_highest_filled_state_percent": {"S 3p": 95, "Y 4d": 2, "the rest": 3}, "shares_of_the_lowest_empty_state_percent": {"Y 4d": 65, "S 3p": 12, "Si 3p": 3, "the rest": 19}}, "structure": {"cell": {"a": 6.313, "b": 6.692, "c": 17.888}, "sites": [["Fr", "4a", -0.0051, 0.0109, 0.4689], ["Y", "4a", 0.208, 0.0173, 0.7286], ["Si", "4a", 0.2105, 0.5213, 0.3318], ["S", "4a", 0.0553, 0.0161, 0.0978], ["S", "4a", 0.0663, 0.2466, 0.8523], ["S", "4a", 0.1036, 0.7435, 0.8431], ["S", "4a", 0.1092, 0.575, 0.2206]], "relaxed_in": "r²SCAN+rVV10", "starting_structure": "a guess, made by putting other elements into another crystal's structure, with its cell estimated from like compounds, by learned potentials and a fit to DFT's volumes"}, "ground_state": {"method": "r²SCAN+rVV10", "program": "our DFT code", "energy_above_hull_meV_per_atom": 0, "magnetic_order": "none"}, "notes_on_the_results": {"notes": ["Part of Y 4d lies far down, among the s bands, which pull its lower mark down to −11.6 eV, and can pull its centre too, which comes out at −3.06 eV, so neither is given as a value.", "Part of Si 3p lies far down, among the s bands, which pull its lower mark down to −11.9 eV, and can pull its centre too, which comes out at −6.48 eV, so neither is given as a value."]}, "run_times": {"this_property": ["Our DFT code, r²SCAN+rVV10 single point with density of states (28 atoms, 48 k-points, 324-point k-mesh for the density of states): 4.2 min on 16 vCPUs (Intel Xeon)."]}}